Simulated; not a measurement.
{"subject": "Diffusion of C as an interstitial along the coincidence interface of B20 CoSi(001) with Ti-terminated TiN(111)", "series": ["Interstitials diffusing along the coincidence interface of B20 CoSi(001) with Ti-terminated TiN(111), in which the moving element changes", "Diffusion of C as an interstitial along interfaces of CoSi (B20), in which the liner or cap changes"], "method": "Plane-wave PAW r²SCAN, at a cutoff of 510 eV, with no spin–orbit coupling, zero-point energy, tunnelling or entropy. The periodic cell has 249 sites and one defect, 8.8 Å from its images. Its size is fixed, as are the atoms at its second interface, 13.7 Å away through the CoSi and 9.4 Å on the other side. The perfect crystal's cell has 128 sites, and meshes that are about as dense. A learned potential proposed the defect's forms and the hops between them, some of several atoms at once, from 4.5 Å into the CoSi, where heights are negative, to 1.0 Å beyond the interface. The guest wasn't tried on the sites of the TiN or inside that, where it may lie lower. An optimiser of ours then relaxed on r²SCAN's forces the forms that might be lowest, and the forms and saddles of the lowest routes, aiming at 0.03 eV/Å, on 3 k-points and with a Gaussian smearing of 0.25 eV. Those runs had no spin. Hops in which atoms pass from site to site in a ring round the cell, or that take an antisite about half its width from the rest of the defect, were left out. Each relaxed hop was traced from end to end, in steps that move no atom by more than about 1 Å, so a short one may have no points but its ends and its top. No frequencies were calculated. Each energy is a single point on 22 k-points, with a search for lower electronic states, extrapolated from a smearing of 0.15 eV. There the program solves a few k-points and interpolates to the rest, and the search's trials take a coarser mesh. The other methods are such single points on r²SCAN's deciding structures, on 22 k-points, scaled to their own volume of CoSi: PBEsol (480 eV, lengths × 1.0007) and RPBE (480 eV, lengths × 1.0174). Lengths, charges and moments are r²SCAN's. A route is a chain of hops that carries C on without end, at least partly along the named direction, and its migration barrier is its highest point over that defect's lowest form. Each migration barrier counts from the lowest state in its own cell, so where the interface binds the mover it can have a higher one than the crystal and still carry more.", "known_errors": "In random cases without a gap, a second search, twice as hard and on another potential, changed the easiest direction's value by 0.03 eV on average (2% of the mean value), and by over 0.1 eV in 4 of 32, and the other direction's by 0.02 eV on average (1% of the mean value), and by over 0.1 eV in 3 of 32. In tests, mostly of metals' grain boundaries, a new search in a cell of about twice the area changed the easiest direction's value by 0.15 eV on average (8% of the mean value), and by over 0.1 eV in 7 of 12, and the other direction's by 0.13 eV on average (6% of the mean value), and by over 0.1 eV in 3 of 11. One ordered boundary or interface at 0 K isn't a real one, which is more disordered and has many routes.", "lab_check": "This sort missed its lab check, of activation energies along wires' interfaces. Differences between liners or caps were off by 0.39 eV, or 128% of their measured size. Real liners and caps are often amorphous, and ours are crystals.", "clean_interface": {"method": "r²SCAN", "surface_cells_of_wire_and_partner": [6, 15], "angle_between_their_shortest_lattice_vectors_deg": 0.0, "wire_strain_percent": 0, "partner_principal_strains_percent": [1.5, -2.4], "wire_thickness_A": 13.7, "partner_thickness_A": 9.4, "wire_atoms_in_a_full_layer": 24, "wire_atoms_added_at_the_interface": 0, "wires_outer_layers": [{"atoms": 24, "spacing_from_the_partners_first_layer_A": 2.4}], "pairs_across_the_interface": {"Co-N": {"shortest_A": 3.25}, "Co-Ti": {"shortest_A": 2.31, "within_3.43_A": {"pairs_per_nm2": 25.2, "mean_A": 2.88}}, "Si-N": {"shortest_A": 3.25}, "Si-Ti": {"shortest_A": 2.39, "within_3.25_A": {"pairs_per_nm2": 22.6, "mean_A": 2.79}}}, "work_of_separation_J_m2": 3.92, "work_of_parting_one_layer_within_the_wire_J_m2": 3.14, "doubts": ["Some of these results are doubtful; see the notes after them."], "found_by": "learned potentials' searches over translations and the number of the wire's formula units, with the lowest forms relaxed in r²SCAN. The orientation and termination were chosen, and the interface was kept sharp.", "notes_on_the_results": {"doubts": ["It has an electronic state 0.20 eV a cell below the one in which it was relaxed."]}}, "doubts": ["Some of these results are doubtful; see the notes after them."], "in_the_perfect_crystal": [{"defect": "C as an interstitial", "searched": {"PET-MAD": {"starts": 27, "forms": 2, "paths": 31}, "r²SCAN": {"forms": 2, "paths": 2, "further_tops_looked_at": 1}}, "forms": [{"form": "A", "C": {"neighbours_A": {"Si": [1.73, 1.77], "Co": [1.81, 1.95, 2.01]}, "next_atom_beyond_those_A": 2.66, "Voronoi_volume_A3": 7.6, "Bader_charge_e": -2.06}, "over_the_lowest_form_eV": {"r²SCAN": 0.0}}, {"form": "B", "C": {"neighbours_A": {"Co": [1.85, 1.85, 1.85], "Si": [1.91, 1.92, 1.92]}, "next_atom_beyond_those_A": 2.76, "Voronoi_volume_A3": 6.7, "Bader_charge_e": -2.16}, "over_the_lowest_form_eV": {"r²SCAN": 0.07}}], "main_hops": [{"hop": 1, "between_forms": ["B", "A"], "atoms_that_move_A": [["C", 1.52]], "C_at_the_top": {"neighbours_A": {"Si": [1.79, 1.81, 2.07], "Co": [1.92, 2.12, 2.12]}, "next_atom_beyond_those_A": 2.31, "Voronoi_volume_A3": 7.1, "Bader_charge_e": -2.27}, "top_over_its_two_ends_eV": {"r²SCAN": [0.42, 0.49]}, "top_over_the_lowest_form_eV": {"r²SCAN": 0.49}}, {"hop": 2, "between_forms": ["A", "B"], "atoms_that_move_A": [["C", 1.75]], "C_at_the_top": {"neighbours_A": {"Co": [1.74, 1.77], "Si": [1.77]}, "next_atom_beyond_those_A": 2.07, "Voronoi_volume_A3": 7.8, "Bader_charge_e": -1.63}, "top_over_its_two_ends_eV": {"r²SCAN": [0.61, 0.54]}, "top_over_the_lowest_form_eV": {"r²SCAN": 0.61}}], "lowest_route_in_any_direction": {"hops_in_a_repeat": 8, "repeat_A": 4.38, "highest_hop": 2, "migration_barrier_eV": {"r²SCAN": 0.61, "PBEsol": 0.6, "RPBE": 0.5}}}], "at_the_interface": [{"defect": "C as an interstitial", "searched": {"PET-MAD": {"starts": 224, "forms": 65, "paths": 246}, "r²SCAN": {"forms": 10, "paths": 9, "further_tops_looked_at": 11}}, "forms": [{"form": "A", "C": {"height_A": -0.26, "neighbours_A": {"Co": [1.83, 1.93], "Ti": [2.02, 2.11, 2.26], "Si": [2.04]}, "next_atom_beyond_those_A": 2.74, "Voronoi_volume_A3": 8.6, "Bader_charge_e": -1.78, "moment_muB": 0.0}, "over_the_lowest_form_eV": {"r²SCAN": 0.0}}, {"form": "B", "C": {"height_A": -0.19, "neighbours_A": {"Co": [1.87, 1.9], "Si": [1.92], "Ti": [2.04, 2.08, 2.1]}, "next_atom_beyond_those_A": 2.78, "Voronoi_volume_A3": 8.0, "Bader_charge_e": -1.89, "moment_muB": -0.01}, "over_the_lowest_form_eV": {"r²SCAN": 0.43}}, {"form": "C", "C": {"height_A": -0.38, "neighbours_A": {"Si": [1.89, 2.01], "Co": [2.12, 2.21], "Ti": [2.15, 2.16, 2.22]}, "next_atom_beyond_those_A": 2.71, "Voronoi_volume_A3": 8.7, "Bader_charge_e": -2.14, "moment_muB": 0.0}, "over_the_lowest_form_eV": {"r²SCAN": 0.46}}, {"form": "D", "C": {"height_A": -0.21, "neighbours_A": {"Co": [1.87, 2.01], "Si": [1.89], "Ti": [2.08, 2.11, 2.33]}, "next_atom_beyond_those_A": 2.78, "Voronoi_volume_A3": 8.9, "Bader_charge_e": -1.81, "moment_muB": 0.0}, "over_the_lowest_form_eV": {"r²SCAN": 0.7}}, {"form": "E", "C": {"height_A": -0.24, "neighbours_A": {"Co": [1.86, 1.9], "Ti": [2.05, 2.08], "Si": [2.06]}, "next_atom_beyond_those_A": 2.39, "Voronoi_volume_A3": 8.8, "Bader_charge_e": -1.67, "moment_muB": -0.01}, "over_the_lowest_form_eV": {"r²SCAN": 0.86}}, {"form": "F", "C": {"height_A": -0.32, "neighbours_A": {"Si": [1.9, 2.06], "Co": [2.06, 2.08], "Ti": [2.07, 2.19, 2.37]}, "next_atom_beyond_those_A": 2.81, "Voronoi_volume_A3": 8.6, "Bader_charge_e": -2.08, "moment_muB": -0.01}, "over_the_lowest_form_eV": {"r²SCAN": 1.01}}, {"form": "G", "C": {"height_A": -0.17, "neighbours_A": {"Co": [1.78, 1.99], "Si": [1.93], "Ti": [1.97, 2.13, 2.25]}, "next_atom_beyond_those_A": 2.55, "Voronoi_volume_A3": 8.2, "Bader_charge_e": -1.87, "moment_muB": 0.01}, "over_the_lowest_form_eV": {"r²SCAN": 1.03}}, {"form": "H", "C": {"height_A": -0.12, "neighbours_A": {"Si": [1.82], "Co": [1.92], "Ti": [1.97, 2.1, 2.12]}, "next_atom_beyond_those_A": 2.48, "Voronoi_volume_A3": 8.9, "Bader_charge_e": -2.0, "moment_muB": 0.0}, "over_the_lowest_form_eV": {"r²SCAN": 1.23}}], "main_hops": [{"hop": 1, "between_forms": ["C", "B"], "atoms_that_move_A": [["C", 3.18]], "C_at_the_top": {"height_A": -0.13, "neighbours_A": {"Co": [1.74], "Ti": [1.9, 2.13, 2.24], "Si": [1.93]}, "next_atom_beyond_those_A": 2.47, "Voronoi_volume_A3": 9.2, "Bader_charge_e": -1.75, "moment_muB": 0.0}, "top_over_its_two_ends_eV": {"r²SCAN": [1.23, 1.26]}, "top_over_the_lowest_form_eV": {"r²SCAN": 1.69}}, {"hop": 2, "between_forms": ["D", "E"], "atoms_that_move_A": [["C", 3.07]], "C_at_the_top": {"height_A": -0.29, "neighbours_A": {"Si": [1.78], "Ti": [1.92, 2.19], "Co": [1.96]}, "next_atom_beyond_those_A": 2.62, "Voronoi_volume_A3": 10.1, "Bader_charge_e": -1.89, "moment_muB": -0.01}, "top_over_its_two_ends_eV": {"r²SCAN": [1.06, 0.9]}, "top_over_the_lowest_form_eV": {"r²SCAN": 1.76}}, {"hop": 3, "between_forms": ["H", "B"], "atoms_that_move_A": [["C", 1.86]], "C_at_the_top": {"height_A": -0.3, "neighbours_A": {"Co": [1.84], "Ti": [1.93, 2.09], "Si": [1.95]}, "next_atom_beyond_those_A": 2.35, "Voronoi_volume_A3": 9.2, "Bader_charge_e": -1.76, "moment_muB": -0.01}, "top_over_its_two_ends_eV": {"r²SCAN": [0.55, 1.35]}, "top_over_the_lowest_form_eV": {"r²SCAN": 1.78}}, {"hop": 4, "between_forms": ["G", "F"], "atoms_that_move_A": [["C", 2.09]], "C_at_the_top": {"height_A": -0.18, "neighbours_A": {"Si": [1.83], "Co": [1.84], "Ti": [1.98, 2.01]}, "next_atom_beyond_those_A": 2.66, "Voronoi_volume_A3": 9.6, "Bader_charge_e": -1.85, "moment_muB": 0.01}, "top_over_its_two_ends_eV": {"r²SCAN": [0.75, 0.78]}, "top_over_the_lowest_form_eV": {"r²SCAN": 1.78}}], "lowest_route_along_[100]": {"hops_in_a_repeat": 9, "repeat_A": {"[100]": 4.38, "[010]": 13.15}, "highest_hop": 4, "migration_barrier_eV": {"r²SCAN": 1.78, "PBEsol": 1.79, "RPBE": 1.6}}, "lowest_route_along_[010]": {"hops_in_a_repeat": 9, "repeat_A": {"[100]": 4.38, "[010]": 13.15}, "highest_hop": 4, "migration_barrier_eV": {"r²SCAN": 1.78, "PBEsol": 1.79, "RPBE": 1.6}}}], "result": {"in the perfect crystal": {"migration_barrier_eV": {"r²SCAN": 0.61, "PBEsol": 0.6, "RPBE": 0.5}}, "along [100]": {"migration_barrier_eV": {"r²SCAN": 1.78, "PBEsol": 1.79, "RPBE": 1.6}}, "along [010]": {"migration_barrier_eV": {"r²SCAN": 1.78, "PBEsol": 1.79, "RPBE": 1.6}}, "segregation_energy_eV_negative_if_bound": {"r²SCAN": -4.05, "PBEsol": -3.9, "RPBE": -3.65}, "easiest_top_over_the_lowest_state_in_the_perfect_crystal_eV": {"r²SCAN": -2.27, "PBEsol": -2.11, "RPBE": -2.05}, "easiest_direction_less_the_perfect_crystal_eV": {"r²SCAN": 1.17, "PBEsol": 1.19, "RPBE": 1.1}, "agreement": "The methods agree on the sign. In r²SCAN, PBEsol and RPBE the migration barrier is higher along the interface. They span 0.09 eV, or 8% of the largest.", "with_the_segregation_energy_counted": {"about": "That difference plus the segregation energy is the change in the activation energy of the flux that this defect carries, while it's dilute and in equilibrium with the perfect crystal. A strongly bound one soon fills its sites, and then gains less. Another defect may carry more.", "easiest_direction_less_the_perfect_crystal_eV": {"r²SCAN": -2.88, "PBEsol": -2.71, "RPBE": -2.55}, "agreement": "The methods agree on the sign. In r²SCAN, PBEsol and RPBE that flux has a lower activation energy along the interface. They span 0.33 eV, or 11% of the largest."}, "log10_rates": {"about": "The common logarithm of (kT/h) exp(−E/kT), per second, with that migration barrier as E. The prefactor is assumed, and entropies and correlation are left out, so it may be off by a few powers of ten. It's for a defect that is already there.", "at_100_C": {"easiest direction": {"r²SCAN": -11.2, "PBEsol": -11.3, "RPBE": -8.7, "spread": 2.6}, "perfect crystal": {"r²SCAN": 4.7, "PBEsol": 4.8, "RPBE": 6.1, "spread": 1.4}}, "at_400_C": {"easiest direction": {"r²SCAN": -0.2, "PBEsol": -0.3, "RPBE": 1.2, "spread": 1.5}, "perfect crystal": {"r²SCAN": 8.6, "PBEsol": 8.7, "RPBE": 9.4, "spread": 0.8}}}}, "structures": {"of": "C as an interstitial, at the interface, relaxed in r²SCAN", "cell_A": [[8.7644, 0.0, 0.0], [-4.3822, 13.1466, 0.0], [-0.7296, 0.1152, 23.0593]], "interface_at_z_A": 11.53, "symbols": "Co Co Co Co Co Co Si Si Si Si Si Si Si Si Si Si Si Si Co Co Co Co Co Co N N N N N N N N N N N N N N N Ti Ti Ti Ti Ti Ti Ti Ti Ti Ti Ti Ti Ti Ti Ti Co Co Co Co Co Co Si Si Si Si Si Si Si Si Si Si Si Si Co Co Co Co Co Co Co Co Co Co Co Co Si Si Si Si Si Si Si Si Si Si Si Si Co Co Co Co Co Co Co Co Co Co Co Co Si Si Si Si Si Si Si Si Si Si Si Si Co Co Co Co Co Co Co Co Co Co Co Co Si Si Si Si Si Si Si Si Si Si Si Si Co Co Co Co Co Co Co Co Co Co Co Co Si Si Si Si Si Si Si Si Si Si Si Si Co Co Co Co Co Co Ti Ti Ti Ti Ti Ti Ti Ti Ti Ti Ti Ti Ti Ti Ti N N N N N N N N N N N N N N N Ti Ti Ti Ti Ti Ti Ti Ti Ti Ti Ti Ti Ti Ti Ti N N N N N N N N N N N N N N N Ti Ti Ti Ti Ti Ti Ti Ti Ti Ti Ti Ti Ti Ti Ti C", "lowest_form_A": [[3.41, 12.78, 21.88], [-0.92, 4.05, 21.73], [-0.78, 8.61, 21.86], [-0.72, 12.82, 21.89], [3.56, 4.15, 21.72], [3.52, 8.7, 21.86], [2.47, 10.73, 22.03], [6.92, 1.78, 21.87], [-1.69, 6.35, 21.82], [-1.67, 10.73, 22.0], [2.73, 1.84, 21.8], [2.69, 6.47, 21.8], [-3.06, 12.84, 22.18], [1.31, 4.17, 22.2], [1.33, 8.51, 22.61], [1.31, 12.81, 22.71], [5.69, 4.06, 22.4], [-3.04, 8.52, 22.39], [-3.93, 10.73, 22.68], [0.44, 1.92, 22.49], [0.45, 6.37, 22.61], [0.4, 10.7, 22.89], [4.8, 1.92, 22.72], [4.85, 6.37, 22.59], [-1.47, 6.17, 18.58], [-0.01, 8.82, 18.67], [0.01, 3.61, 18.57], [1.44, 6.21, 18.6], [2.9, 8.77, 18.66], [1.45, 1.0, 18.62], [2.92, 3.53, 18.58], [4.36, 6.16, 18.62], [-2.94, 8.82, 18.68], [-1.48, 11.44, 18.7], [4.38, 0.95, 18.68], [5.82, 3.57, 18.63], [1.46, 11.47, 18.73], [7.29, 0.95, 18.64], [-4.36, 11.51, 18.67], [5.84, 5.3, 19.82], [-1.47, 7.9, 19.74], [-1.44, 2.77, 19.66], [-0.02, 5.35, 19.8], [1.44, 7.9, 19.91], [0.0, 0.12, 19.78], [1.45, 2.79, 19.82], [2.9, 5.27, 19.65], [4.34, 7.86, 19.83], [-2.95, 10.54, 19.85], [2.88, 0.1, 19.75], [4.37, 2.69, 19.84], [-0.01, 10.6, 19.94], [1.47, 13.24, 19.92], [2.97, 10.55, 19.71], [3.34, 9.65, 1.01], [7.75, 0.88, 0.94], [-1.05, 5.26, 0.85], [-1.08, 9.62, 0.97], [3.3, 0.84, 0.85], [3.32, 5.26, 0.8], [4.24, 11.87, 1.02], [-0.15, 3.1, 0.88], [-0.17, 7.5, 0.95], [-0.21, 11.89, 1.05], [4.18, 3.12, 0.88], [4.23, 7.52, 0.93], [-3.2, 9.69, 1.77], [1.19, 0.92, 1.69], [1.19, 5.29, 1.67], [1.18, 9.67, 1.86], [5.56, 0.93, 1.78], [5.57, 5.3, 1.67], [-2.33, 11.83, 1.87], [2.06, 3.05, 1.76], [2.07, 7.44, 1.81], [2.07, 11.84, 1.9], [6.46, 3.06, 1.78], [-2.32, 7.44, 1.8], [4.25, 12.77, 3.13], [-0.14, 3.99, 3.04], [-0.16, 8.35, 3.11], [-0.15, 12.77, 3.14], [4.24, 3.99, 3.03], [4.24, 8.36, 3.1], [3.38, 10.52, 3.2], [7.75, 1.76, 3.14], [-1.02, 6.11, 3.1], [-1.03, 10.51, 3.19], [3.35, 1.75, 3.12], [3.37, 6.12, 3.09], [-2.4, 12.71, 3.98], [1.99, 3.93, 3.9], [2.0, 8.31, 3.96], [1.99, 12.71, 4.0], [6.38, 3.94, 3.9], [-2.39, 8.32, 3.96], [-3.26, 10.57, 4.04], [1.12, 1.8, 4.0], [1.12, 6.18, 3.97], [1.11, 10.57, 4.06], [5.5, 1.8, 4.0], [5.5, 6.17, 3.96], [3.29, 9.65, 5.31], [7.69, 0.89, 5.29], [-1.08, 5.26, 5.24], [-1.09, 9.65, 5.32], [3.3, 0.88, 5.29], [3.29, 5.26, 5.23], [4.18, 11.89, 5.38], [-0.21, 3.12, 5.3], [-0.21, 7.5, 5.33], [-0.22, 11.88, 5.38], [4.17, 3.11, 5.28], [4.18, 7.51, 5.31], [-3.22, 9.71, 6.18], [1.15, 0.92, 6.16], [1.14, 5.31, 6.1], [1.15, 9.71, 6.19], [5.55, 0.92, 6.15], [5.55, 5.3, 6.08], [-2.36, 11.84, 6.25], [2.02, 3.06, 6.15], [2.01, 7.47, 6.17], [2.03, 11.84, 6.24], [6.43, 3.06, 6.16], [-2.36, 7.46, 6.18], [4.22, 12.78, 7.52], [-0.18, 4.0, 7.43], [-0.19, 8.38, 7.49], [-0.14, 12.76, 7.5], [4.23, 3.98, 7.38], [4.2, 8.4, 7.44], [3.34, 10.55, 7.6], [7.73, 1.76, 7.6], [-1.06, 6.12, 7.53], [-1.05, 10.52, 7.62], [3.34, 1.74, 7.5], [3.33, 6.15, 7.41], [-2.44, 12.7, 8.39], [1.94, 3.92, 8.23], [1.97, 8.33, 8.32], [2.01, 12.72, 8.41], [6.39, 3.96, 8.28], [-2.42, 8.33, 8.33], [-3.3, 10.58, 8.46], [1.07, 1.83, 8.44], [1.06, 6.2, 8.33], [1.09, 10.57, 8.44], [5.52, 1.79, 8.35], [5.46, 6.16, 8.25], [3.29, 9.6, 9.7], [7.68, 0.86, 9.87], [-1.0, 5.18, 9.76], [-1.07, 9.57, 9.77], [3.29, 0.86, 9.62], [3.26, 5.24, 9.43], [4.17, 11.79, 10.13], [-0.17, 3.06, 10.15], [-0.17, 7.47, 9.91], [-0.21, 11.87, 9.94], [4.18, 3.11, 9.63], [4.14, 7.46, 9.67], [-3.27, 9.5, 10.53], [1.24, 0.95, 10.56], [1.25, 5.2, 10.37], [1.18, 9.59, 10.54], [5.4, 0.99, 10.48], [5.27, 5.2, 10.3], [-2.34, 11.78, 10.62], [2.17, 3.1, 10.46], [2.07, 7.33, 10.48], [1.94, 11.87, 10.62], [6.27, 3.15, 10.48], [-2.51, 7.31, 10.4], [-2.93, 10.65, 12.7], [2.92, 0.09, 12.5], [-1.44, 8.0, 12.57], [-0.01, 10.62, 12.56], [1.5, 13.16, 12.69], [-0.01, 5.39, 12.57], [1.47, 8.03, 12.63], [2.92, 10.57, 12.55], [-4.39, 13.14, 12.54], [1.43, 2.68, 12.61], [2.93, 5.32, 12.42], [4.37, 8.04, 12.45], [4.41, 2.69, 12.45], [5.98, 5.41, 12.59], [7.32, 2.65, 12.58], [-1.46, 9.75, 13.74], [-0.01, 12.36, 13.72], [0.01, 7.11, 13.76], [1.46, 9.76, 13.78], [2.94, 12.31, 13.78], [1.5, 4.46, 13.7], [2.94, 7.09, 13.68], [4.38, 9.72, 13.76], [-2.91, 12.39, 13.77], [2.94, 1.82, 13.67], [4.41, 4.45, 13.61], [5.84, 7.15, 13.7], [5.84, 1.83, 13.72], [-1.43, 4.41, 13.7], [-0.0, 1.78, 13.74], [-2.92, 8.85, 14.94], [-1.44, 11.48, 14.96], [-1.46, 6.2, 14.94], [-0.01, 8.87, 14.96], [1.45, 11.46, 14.96], [0.0, 3.58, 14.94], [1.49, 6.2, 14.89], [2.93, 8.83, 14.94], [4.37, 11.48, 14.99], [1.46, 0.95, 14.93], [2.96, 3.58, 14.87], [4.38, 6.2, 14.85], [4.38, 0.96, 14.94], [5.84, 3.57, 14.88], [7.32, 0.94, 14.96], [-1.47, 7.96, 16.19], [-0.0, 10.59, 16.23], [0.0, 5.34, 16.16], [1.46, 7.97, 16.19], [2.92, 10.58, 16.21], [1.48, 2.71, 16.16], [2.94, 5.33, 16.13], [4.38, 7.96, 16.17], [-2.92, 10.59, 16.22], [-1.45, 13.22, 16.2], [4.39, 2.7, 16.15], [5.83, 5.34, 16.14], [1.45, 13.21, 16.21], [7.3, 2.7, 16.16], [-4.38, 13.22, 16.2], [5.82, 7.08, 17.43], [-1.46, 9.72, 17.49], [-1.48, 4.47, 17.4], [0.0, 7.08, 17.42], [1.44, 9.72, 17.48], [0.01, 1.82, 17.41], [1.45, 4.44, 17.36], [2.91, 7.09, 17.42], [4.38, 9.71, 17.47], [-2.93, 12.32, 17.43], [2.92, 1.83, 17.42], [4.4, 4.44, 17.4], [0.01, 12.33, 17.5], [5.83, 1.82, 17.42], [2.91, 12.36, 17.47], [-1.21, 6.36, 11.27]], "top_of_the_easiest_route_A": [[3.41, 12.78, 21.88], [-0.92, 4.05, 21.73], [-0.78, 8.61, 21.86], [-0.72, 12.82, 21.89], [3.56, 4.15, 21.72], [3.52, 8.7, 21.86], [2.47, 10.73, 22.03], [6.92, 1.78, 21.87], [-1.69, 6.35, 21.82], [-1.67, 10.73, 22.0], [2.73, 1.84, 21.8], [2.69, 6.47, 21.8], [-3.06, 12.84, 22.18], [1.31, 4.17, 22.2], [1.33, 8.51, 22.61], [1.31, 12.81, 22.71], [5.69, 4.06, 22.4], [-3.04, 8.52, 22.39], [-3.93, 10.73, 22.68], [0.44, 1.92, 22.49], [0.45, 6.37, 22.61], [0.4, 10.7, 22.89], [4.8, 1.92, 22.72], [4.85, 6.37, 22.59], [-1.47, 6.17, 18.58], [-0.01, 8.82, 18.67], [0.01, 3.61, 18.57], [1.44, 6.21, 18.6], [2.9, 8.77, 18.66], [1.45, 1.0, 18.62], [2.92, 3.53, 18.58], [4.36, 6.16, 18.62], [-2.94, 8.82, 18.68], [-1.48, 11.44, 18.7], [4.38, 0.95, 18.68], [5.82, 3.57, 18.63], [1.46, 11.47, 18.73], [7.29, 0.95, 18.64], [-4.36, 11.51, 18.67], [5.84, 5.3, 19.82], [-1.47, 7.9, 19.74], [-1.44, 2.77, 19.66], [-0.02, 5.35, 19.8], [1.44, 7.9, 19.91], [0.0, 0.12, 19.78], [1.45, 2.79, 19.82], [2.9, 5.27, 19.65], [4.34, 7.86, 19.83], [-2.95, 10.54, 19.85], [2.88, 0.1, 19.75], [4.37, 2.69, 19.84], [-0.01, 10.6, 19.94], [1.47, 13.24, 19.92], [2.97, 10.55, 19.71], [3.35, 9.65, 1.01], [7.76, 0.88, 0.94], [-1.03, 5.26, 0.84], [-1.06, 9.62, 0.97], [3.31, 0.84, 0.85], [3.34, 5.26, 0.8], [4.26, 11.87, 1.02], [-0.13, 3.11, 0.87], [-0.16, 7.5, 0.94], [-0.19, 11.89, 1.05], [4.19, 3.13, 0.88], [4.25, 7.52, 0.93], [-3.18, 9.69, 1.77], [1.21, 0.92, 1.69], [1.22, 5.29, 1.67], [1.21, 9.67, 1.86], [5.58, 0.93, 1.77], [5.59, 5.3, 1.66], [-2.31, 11.83, 1.86], [2.08, 3.05, 1.75], [2.1, 7.44, 1.81], [2.09, 11.84, 1.9], [6.48, 3.06, 1.77], [-2.3, 7.44, 1.8], [4.28, 12.77, 3.12], [-0.11, 3.99, 3.03], [-0.12, 8.35, 3.1], [-0.12, 12.77, 3.13], [4.27, 3.99, 3.02], [4.28, 8.36, 3.1], [3.41, 10.52, 3.2], [7.79, 1.76, 3.13], [-0.98, 6.12, 3.09], [-0.99, 10.51, 3.18], [3.38, 1.75, 3.11], [3.41, 6.12, 3.08], [-2.36, 12.71, 3.98], [2.03, 3.94, 3.89], [2.04, 8.31, 3.96], [2.03, 12.71, 4.0], [6.41, 3.94, 3.9], [-2.35, 8.32, 3.95], [-3.22, 10.56, 4.04], [1.16, 1.8, 3.99], [1.16, 6.18, 3.96], [1.16, 10.56, 4.05], [5.54, 1.8, 3.98], [5.54, 6.17, 3.95], [3.35, 9.64, 5.31], [7.74, 0.89, 5.29], [-1.03, 5.26, 5.23], [-1.04, 9.64, 5.3], [3.34, 0.89, 5.27], [3.35, 5.26, 5.22], [4.23, 11.89, 5.37], [-0.16, 3.12, 5.29], [-0.16, 7.5, 5.32], [-0.17, 11.88, 5.36], [4.22, 3.12, 5.27], [4.24, 7.5, 5.31], [-3.16, 9.69, 6.17], [1.2, 0.94, 6.15], [1.2, 5.32, 6.09], [1.21, 9.7, 6.17], [5.59, 0.93, 6.13], [5.61, 5.3, 6.07], [-2.31, 11.84, 6.23], [2.08, 3.07, 6.14], [2.08, 7.47, 6.17], [2.09, 11.84, 6.23], [6.47, 3.06, 6.14], [-2.3, 7.45, 6.17], [4.27, 12.79, 7.52], [-0.11, 4.0, 7.41], [-0.1, 8.37, 7.47], [-0.1, 12.76, 7.47], [4.29, 3.99, 7.38], [4.29, 8.38, 7.46], [3.4, 10.52, 7.59], [7.79, 1.78, 7.56], [-0.98, 6.13, 7.51], [-0.98, 10.51, 7.58], [3.39, 1.76, 7.49], [3.41, 6.15, 7.42], [-2.33, 12.71, 8.35], [2.01, 3.94, 8.23], [2.05, 8.32, 8.34], [2.02, 12.72, 8.37], [6.45, 3.95, 8.26], [-2.31, 8.29, 8.34], [-3.21, 10.53, 8.44], [1.14, 1.85, 8.42], [1.14, 6.2, 8.31], [1.15, 10.54, 8.41], [5.57, 1.81, 8.33], [5.55, 6.17, 8.27], [3.39, 9.57, 9.72], [7.72, 0.94, 9.78], [-1.0, 5.21, 9.67], [-0.98, 9.54, 9.73], [3.36, 0.88, 9.61], [3.34, 5.24, 9.46], [4.36, 12.0, 9.71], [-0.12, 3.12, 10.2], [-0.11, 7.4, 9.96], [-0.18, 11.88, 9.88], [4.24, 3.13, 9.65], [4.26, 7.43, 9.74], [-3.13, 9.47, 10.53], [1.3, 0.98, 10.55], [1.27, 5.21, 10.35], [1.22, 9.55, 10.51], [5.46, 1.0, 10.48], [5.4, 5.21, 10.32], [-2.27, 11.8, 10.58], [2.21, 3.12, 10.46], [2.15, 7.33, 10.49], [1.97, 11.78, 10.47], [6.34, 3.16, 10.47], [-2.32, 7.24, 10.5], [-2.97, 10.65, 12.71], [2.93, 0.08, 12.51], [-1.51, 8.05, 12.53], [-0.01, 10.62, 12.54], [1.53, 13.14, 12.69], [-0.04, 5.38, 12.5], [1.44, 8.03, 12.63], [2.86, 10.54, 12.68], [-4.33, 13.14, 12.58], [1.43, 2.69, 12.61], [2.91, 5.33, 12.42], [4.36, 8.02, 12.45], [4.4, 2.68, 12.45], [5.9, 5.37, 12.65], [7.32, 2.65, 12.58], [-1.49, 9.76, 13.73], [-0.0, 12.36, 13.72], [-0.03, 7.1, 13.68], [1.39, 9.73, 13.82], [2.93, 12.31, 13.88], [1.45, 4.49, 13.66], [2.91, 7.09, 13.68], [4.36, 9.72, 13.78], [-2.9, 12.37, 13.79], [2.93, 1.83, 13.67], [4.38, 4.45, 13.62], [5.82, 7.15, 13.7], [5.84, 1.81, 13.72], [-1.44, 4.41, 13.69], [-0.01, 1.81, 13.76], [-2.95, 8.83, 14.95], [-1.44, 11.48, 14.96], [-1.48, 6.21, 14.9], [-0.04, 8.84, 14.95], [1.42, 11.45, 15.0], [-0.02, 3.61, 14.92], [1.46, 6.2, 14.87], [2.91, 8.82, 14.96], [4.36, 11.49, 15.04], [1.47, 0.95, 14.93], [2.94, 3.59, 14.86], [4.36, 6.2, 14.87], [4.37, 0.96, 14.93], [5.83, 3.56, 14.88], [7.31, 0.95, 14.98], [-1.48, 7.96, 16.19], [-0.02, 10.58, 16.24], [-0.01, 5.35, 16.15], [1.44, 7.96, 16.19], [2.9, 10.57, 16.23], [1.47, 2.71, 16.15], [2.92, 5.33, 16.13], [4.37, 7.95, 16.18], [-2.92, 10.58, 16.23], [-1.45, 13.22, 16.2], [4.37, 2.7, 16.15], [5.82, 5.33, 16.14], [1.44, 13.21, 16.22], [7.29, 2.71, 16.16], [-4.38, 13.23, 16.22], [5.82, 7.08, 17.42], [-1.47, 9.72, 17.48], [-1.48, 4.47, 17.4], [-0.01, 7.08, 17.42], [1.43, 9.72, 17.49], [0.01, 1.82, 17.4], [1.44, 4.45, 17.36], [2.9, 7.09, 17.42], [4.37, 9.71, 17.48], [-2.93, 12.33, 17.44], [2.92, 1.83, 17.42], [4.39, 4.44, 17.4], [0.0, 12.33, 17.51], [5.82, 1.82, 17.42], [2.9, 12.36, 17.48], [-0.8, -1.34, 11.35]]}, "notes_on_the_results": {"doubts": ["For C as an interstitial, at the interface: in r²SCAN, the cell without the defect is magnetic, which may be an artefact.", "For C as an interstitial, at the interface: the final single point at its lowest form is magnetic, which lowers it by 0.18 eV in r²SCAN, and it wasn't relaxed in that state.", "For C as an interstitial, at the interface: the final single point at its highest point along [100] is magnetic, which lowers it by 0.18 eV in r²SCAN, and it wasn't relaxed in that state.", "For C as an interstitial, at the interface: the final single point at its highest point along [010] is magnetic, which lowers it by 0.18 eV in r²SCAN, and it wasn't relaxed in that state.", "r²SCAN gives CoSi moments here that are probably that functional's error, and which have moved its values at such interfaces by up to about 30%. So the other methods are the better guide."]}, "run_times": ["search for forms and paths on the learned potential PET-MAD (250 atoms): 5,457 s on 16 vCPUs (Intel Xeon).", "r²SCAN relaxations of forms, paths and saddles in the DFT code, 26 runs (250 atoms): 149 to 2,539 s each on 16 vCPUs (AMD EPYC, Intel Xeon).", "search for forms and paths on the learned potential PET-MAD, 12 runs (129 to 250 atoms): 3 to 2,228 s each on 8 vCPUs (AMD EPYC, Intel Xeon).", "r²SCAN single point, with a search for lower electronic states, in the DFT code, 16 runs (129 to 250 atoms): 35 to 967 s each on one H100.", "PBEsol stresses of the perfect crystal, for its lattice, in the DFT code (8 atoms): 11 s on 16 vCPUs (AMD EPYC).", "PBEsol single point, with a search for lower electronic states, in the DFT code, 6 runs (129 to 250 atoms): 22 to 44 s each on one H100.", "RPBE stresses of the perfect crystal, for its lattice, in the DFT code (8 atoms): 11 s on 16 vCPUs (AMD EPYC).", "RPBE single point, with a search for lower electronic states, in the DFT code, 6 runs (129 to 250 atoms): 22 to 56 s each on one H100.", "r²SCAN single point, with a search for lower electronic states, in the DFT code, 2 runs (128 to 249 atoms): 32 to 287 s each on one H200.", "PBEsol single point, with a search for lower electronic states, in the DFT code, 2 runs (128 to 249 atoms): 23 to 37 s each on one H200.", "RPBE single point, with a search for lower electronic states, in the DFT code, 2 runs (128 to 249 atoms): 22 to 47 s each on one H200.", "r²SCAN relaxations of forms, paths and saddles in the DFT code, 6 runs (129 atoms): 107 to 2,274 s each on 8 vCPUs (AMD EPYC, Intel Xeon)."]}